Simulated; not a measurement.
{"material": "P-3m1 Pr₂O₂S(01-11) on Pmn2₁ Cu₂ZnSiS₄(110)", "family": "junctions of semiconductors and insulators", "design": {"substrate": "Cu2ZnSiS4", "film": "Pr2O2S", "fit": 1}, "method": "One abrupt interface between two stoichiometric slabs in vacuum, at 0 K, with the film strained to the substrate. Indices are on the axes of each space group's standard setting. Each crystal was relaxed beforehand in r²SCAN+rVV10 in VASP. The learned potential PET-MAD ranked its faces and endings, and with D3 chose the arrangement, and but for magnetic metals and some other magnets set the film's thinning and inner displacements and each slab's far face, which DFT holds as they are. r²SCAN+rVV10 in our DFT code (PAW, 480 eV, dipole correction) relaxed up to 6 Å on each side of the interface, and the same atoms of each slab alone, for up to three pairs of endings. The values are those of the pair with the highest work of separation less the cost of its two cuts, which is the potential's less what the bare slabs gain in DFT. Band edges are those of the unstrained bulk crystals in HSE06, plus any spin–orbit shift from r²SCAN in VASP, lined up by the atoms' potentials in each slab's middle, and followed to the interface along any field there.", "check_against_measurements": {"summary": "The valence offsets were compared with published measurements on 103 pairs, whatever face was measured, and the conduction offsets on 40, many of them derived from measured gaps. They were 0.91 and 0.93 eV off (root mean square). Half of the valence offsets were within 0.38 eV, but 19 missed by over 1 eV, and the worst by 3.9 eV. Sorted afterwards, those with a face that is said to be made neutral by a partly filled plane, or with a warning of a field, did no better than predicting no change, and those with a gap of over 6 eV were about 1.2 eV off. The work and the dipole are unchecked. About a fifth of the library was added after this comparison: most of its magnets, ordered alloys and semimetals, every crystal of over 24 atoms, and those with Pr, Nd or a noble gas.", "properties": {"valence offset": {"bar": "missed, with a mean error in a change of 0.92 eV, against a bar of 0.35 and 1.76 for predicting no change", "least_change_taken_as_resolved": "0.95 eV"}, "conduction offset": {"bar": "missed, with a mean error in a change of 0.70 eV, against a bar of 0.35 and 1.42 for predicting no change", "least_change_taken_as_resolved": "0.95 eV"}}}, "warnings": ["The 4f electrons of Pr are held in the core, as for a trivalent atom, by pslibrary's PAW files with an added f projector that was set by agreement with VASP.", "In real Pr₂O₂S, 4f levels can lie inside this gap, which may then be narrower by over 1 eV, with a higher valence edge, and neither code has them.", "Nothing tests how far the two crystals would react in time, or whether this interface could be grown. Other faces, endings or oxygen contents can give very different values."], "substrate": {"formula": "Cu2ZnSiS4", "space_group": "Pmn2_1", "lattice_lengths_A": [7.283, 6.384, 6.099], "face": "(110)", "cells_in_the_ending": 1, "outer_planes_before_relaxing": "ZnS, CuS at 0.4 Å, CuS at 1.1 Å, SiS at 1.6 Å", "on_the_relaxed_bare_face": "each element's outermost atom lies at a depth of 0.0 Å for S, 0.7 Å for Zn, 0.9 Å for Cu and 1.6 Å for Si", "hse06_gap_eV": 2.7, "r2scan_rvv10_gap_without_spin_orbit_coupling_eV": 1.81, "spin_orbit_coupling_included": true, "bare_ionisation_energy_eV": 5.7, "bare_electron_affinity_eV": 3.0}, "film": {"formula": "Pr2O2S", "space_group": "P-3m1", "lattice_lengths_A": [3.997, 3.997, 6.865], "face": "(01-11)", "cells_in_the_ending": 1, "outer_planes_before_relaxing": "O, PrS at 0.8 Å, Pr at 1.1 Å, O at 1.8 Å", "on_the_relaxed_bare_face": "each element's outermost atom lies at a depth of 0.0 Å for O, 0.7 Å for Pr and 0.7 Å for S", "note": "The lattice lengths are the unstrained crystal's, and the bare levels the strained film's.", "hse06_gap_eV": 3.88, "r2scan_rvv10_gap_without_spin_orbit_coupling_eV": 3.16, "spin_orbit_coupling_included": true, "bare_ionisation_energy_eV": 5.89, "bare_electron_affinity_eV": 2.02}, "fit": "4 cells of Pr₂O₂S(01-11) on 2 of Cu₂ZnSiS₄(110), with [10-1-1] along [1-10], in 118.1 Å² and 248 atoms; the film is strained by −0.6% and −3.3% in the plane and +1.7% along its normal", "values": {"valence_offset_eV": -1.33, "conduction_offset_eV": -0.16, "work_of_separation_J_per_m2": 0.67, "shortest_distance_across_A": 1.95, "interface_dipole_eV": -1.15, "alignment": "staggered (type II), with the lower conduction edge in Pr₂O₂S and the higher valence edge in Cu₂ZnSiS₄"}, "standard_errors": {}, "definitions": {"valence_offset_eV": "The film's valence edge less the substrate's.", "conduction_offset_eV": "The film's conduction edge less the substrate's.", "work_of_separation_J_per_m2": "The energy to part the interface into two relaxed slabs, with the film still strained.", "shortest_distance_across_A": "The shortest distance between an atom of the substrate and one of the film.", "interface_dipole_eV": "How far joining raises the film's levels against the substrate's, from where a common vacuum level puts them."}, "search": ["the learned potential PET-MAD, with D3's dispersion, relaxed 32 placings, and has a work of separation of 0.70 J/m² for this one", "Cu₂ZnSiS₄ ends, before relaxing and in one cell of its face, in ZnS, CuS at 0.4 Å, CuS at 1.1 Å, SiS at 1.6 Å", "Pr₂O₂S ends, before relaxing and in one cell of its face, in O, PrS at 0.8 Å, Pr at 1.1 Å, O at 1.8 Å", "the potential has no spin, and was given La in place of Pr"], "other_endings": [], "bonding": "shortest distance across 1.95 Å (O–Zn, the film's atom first); contacts within 1.17 times their covalent radii and 0.7 Å of both atoms' shortest: O–Zn 0.8 per nm² at 1.95 Å, O–Cu 0.8 per nm² at 2.00 Å, S–Zn 0.8 per nm² at 2.36 Å, S–Cu 0.8 per nm² at 2.37 Å, Pr–S 4.2 per nm² at 2.88–3.48 Å", "structure": {"cell_A": [[0.0, 9.685, 0.0], [-12.197, 0.0, 0.0], [0.0, 0.0, 50.4]], "symbols": "Zn S Cu S Cu S Si S S Si S Cu S Cu S Zn Zn S Cu S Cu S Si S S Si S Cu S Cu S Zn Zn S Cu S Cu S Si S S Si S Cu S Cu S Zn Zn S Cu S Cu S Si S S Si S Cu S Cu S Zn Zn S Cu S Cu S Si S S Si S Cu S Cu S Zn Zn S Cu S Cu S Si S S Si S Cu S Cu S Zn Zn S Cu S Cu S Si S S Si S Cu S Cu S Zn Zn S Cu S Cu S Si S S Si S Cu S Cu S Zn O Pr S Pr O O Pr S Pr O O Pr S Pr O O Pr S Pr O O Pr S Pr O O Pr S Pr O O Pr S Pr O O Pr S Pr O O Pr S Pr O O Pr S Pr O O Pr S Pr O O Pr S Pr O O Pr S Pr O O Pr S Pr O O Pr S Pr O O Pr S Pr O O Pr S Pr O O Pr S Pr O O Pr S Pr O O Pr S Pr O O Pr S Pr O O Pr S Pr O O Pr S Pr O O Pr S Pr O", "substrate_atoms": 128, "positions_from_the_learned_potential_A": [[-6.3, 3.18, 7.19], [-2.33, 2.81, 6.51], [-3.22, 4.63, 7.44], [-5.33, 5.22, 7.02], [-0.29, 9.26, 8.27], [-2.37, 9.22, 7.6], [-2.98, 1.48, 8.06], [-5.15, 1.41, 8.01], [-2.08, 5.85, 8.91], [-6.03, 5.77, 8.96], [-5.25, 7.72, 9.36], [-2.97, 7.93, 9.34], [-2.3, 2.17, 10.02], [-0.02, 2.22, 9.94], [-5.36, 4.35, 10.43], [-3.01, 4.37, 10.45], [-6.06, 8.44, 11.43], [-2.28, 8.41, 11.45], [-3.07, 0.83, 11.73], [-5.33, 0.94, 11.77], [-0.02, 5.02, 12.48], [-2.28, 5.07, 12.58], [-3.0, 7.06, 12.94], [-5.14, 7.02, 12.98], [-2.1, 1.6, 13.65], [-6.05, 1.55, 13.7], [-5.33, 3.54, 14.05], [-3.07, 3.6, 14.15], [-2.28, 7.67, 14.86], [-0.02, 7.78, 14.9], [-5.35, 0.23, 15.21], [-3.01, 0.19, 15.25], [-6.06, 4.21, 16.19], [-2.3, 4.18, 16.22], [-3.07, 6.31, 16.53], [-5.33, 6.42, 16.57], [-0.02, 0.81, 17.28], [-2.28, 0.86, 17.38], [-3.0, 2.85, 17.74], [-5.14, 2.81, 17.78], [-2.1, 7.07, 18.45], [-6.05, 7.03, 18.5], [-5.33, 9.02, 18.85], [-3.07, 9.07, 18.95], [-2.28, 3.43, 19.68], [-0.01, 3.57, 19.7], [-5.33, 5.69, 19.99], [-3.0, 5.62, 19.98], [-6.05, 0.05, 20.99], [-2.28, 0.04, 20.99], [-3.04, 2.18, 21.5], [-5.32, 2.27, 21.3], [-12.15, 6.25, 22.09], [-2.23, 6.32, 22.07], [-3.0, 8.29, 22.4], [-5.14, 8.22, 22.49], [-2.06, 2.86, 23.51], [-6.01, 2.94, 23.22], [-5.35, 4.85, 23.84], [-3.21, 4.74, 23.3], [-2.25, 8.83, 24.3], [-0.02, 9.07, 24.75], [-5.39, 1.38, 24.47], [-3.11, 1.23, 24.77], [-0.21, 3.18, 7.19], [-8.43, 2.81, 6.51], [-9.32, 4.63, 7.44], [-11.43, 5.22, 7.02], [-6.39, 9.26, 8.27], [-8.47, 9.22, 7.6], [-9.08, 1.48, 8.06], [-11.25, 1.41, 8.01], [-8.18, 5.85, 8.91], [-12.13, 5.77, 8.96], [-11.35, 7.72, 9.36], [-9.07, 7.93, 9.34], [-8.4, 2.17, 10.02], [-6.12, 2.22, 9.94], [-11.46, 4.35, 10.43], [-9.11, 4.37, 10.45], [-12.16, 8.44, 11.43], [-8.38, 8.41, 11.45], [-9.17, 0.83, 11.73], [-11.43, 0.94, 11.77], [-6.12, 5.02, 12.48], [-8.38, 5.07, 12.58], [-9.1, 7.06, 12.94], [-11.24, 7.02, 12.98], [-8.19, 1.6, 13.65], [-12.15, 1.55, 13.7], [-11.43, 3.54, 14.05], [-9.17, 3.6, 14.15], [-8.38, 7.67, 14.86], [-6.12, 7.78, 14.9], [-11.44, 0.23, 15.21], [-9.11, 0.19, 15.25], [-12.16, 4.21, 16.19], [-8.4, 4.18, 16.22], [-9.17, 6.31, 16.53], [-11.43, 6.42, 16.57], [-6.12, 0.81, 17.28], [-8.38, 0.86, 17.38], [-9.1, 2.85, 17.74], [-11.24, 2.81, 17.78], [-8.19, 7.07, 18.45], [-12.15, 7.03, 18.5], [-11.43, 9.02, 18.85], [-9.17, 9.07, 18.95], [-8.39, 3.42, 19.67], [-6.15, 3.61, 19.65], [-11.44, 5.7, 20.01], [-9.12, 5.61, 19.96], [-12.13, 9.64, 21.04], [-8.41, 9.65, 21.07], [-9.2, 2.12, 21.42], [-11.47, 2.21, 21.39], [-6.04, 6.16, 22.11], [-8.33, 6.27, 22.06], [-9.1, 8.21, 22.51], [-11.24, 8.25, 22.71], [-8.18, 2.93, 23.33], [-12.08, 2.85, 23.35], [-11.52, 4.85, 23.79], [-9.4, 4.76, 23.27], [-8.31, 8.59, 24.44], [-6.04, 8.78, 24.46], [-11.24, 1.46, 24.74], [-8.87, 1.13, 24.55], [-1.24, 4.22, 43.89], [-0.39, 2.13, 43.27], [-3.28, 1.51, 43.24], [-0.01, 5.83, 42.84], [-11.33, 3.79, 42.04], [-0.67, 1.7, 40.9], [-2.87, 2.05, 40.11], [-11.81, 6.35, 39.91], [-11.61, 3.38, 39.72], [-1.61, 3.72, 38.94], [-3.14, 1.65, 37.7], [-11.43, 6.86, 36.91], [-11.22, 3.89, 36.75], [-1.87, 3.34, 36.59], [-1.01, 1.28, 35.8], [-11.69, 6.48, 34.56], [-10.83, 4.42, 33.77], [-1.48, 3.87, 33.61], [-1.27, 0.9, 33.44], [-9.56, 6.11, 32.66], [-11.1, 4.06, 31.39], [-1.1, 4.4, 30.57], [-0.87, 1.43, 30.43], [-9.85, 5.73, 30.24], [-12.05, 6.09, 29.43], [-1.46, 4.01, 28.26], [-0.41, 1.99, 27.52], [-0.22, 8.68, 27.08], [-0.12, 5.71, 27.01], [-11.38, 3.72, 26.81], [-4.28, 6.64, 43.89], [-3.44, 4.55, 43.27], [-6.33, 3.93, 43.24], [-3.06, 8.25, 42.84], [-2.18, 6.21, 42.04], [-3.72, 4.12, 40.9], [-5.92, 4.47, 40.11], [-2.66, 8.77, 39.91], [-2.46, 5.8, 39.72], [-4.66, 6.14, 38.94], [-6.19, 4.07, 37.7], [-2.28, 9.28, 36.91], [-2.08, 6.31, 36.75], [-4.91, 5.76, 36.59], [-4.06, 3.7, 35.8], [-2.54, 8.9, 34.56], [-1.69, 6.84, 33.77], [-4.53, 6.3, 33.61], [-4.32, 3.32, 33.44], [-0.41, 8.53, 32.66], [-1.94, 6.48, 31.39], [-4.14, 6.8, 30.57], [-3.93, 3.84, 30.41], [-0.68, 8.14, 30.25], [-2.86, 8.48, 29.43], [-4.45, 6.41, 28.23], [-3.55, 4.38, 27.34], [-3.23, 1.4, 27.13], [-3.15, 8.03, 27.03], [-2.33, 6.0, 26.37], [-7.33, 9.06, 43.89], [-6.49, 6.97, 43.27], [-9.38, 6.35, 43.24], [-6.1, 0.99, 42.84], [-5.23, 8.63, 42.04], [-6.77, 6.55, 40.9], [-8.97, 6.89, 40.11], [-5.71, 1.51, 39.91], [-5.51, 8.22, 39.72], [-7.71, 8.56, 38.94], [-9.24, 6.49, 37.7], [-5.33, 2.02, 36.91], [-5.13, 8.73, 36.75], [-7.96, 8.18, 36.59], [-7.11, 6.12, 35.8], [-5.59, 1.64, 34.56], [-4.74, 9.26, 33.77], [-7.58, 8.72, 33.61], [-7.37, 5.75, 33.44], [-3.46, 1.27, 32.66], [-4.96, 8.87, 31.4], [-7.18, 9.22, 30.63], [-6.99, 6.27, 30.41], [-3.7, 0.87, 30.29], [-5.88, 1.21, 29.52], [-7.44, 8.82, 28.28], [-6.61, 6.77, 27.39], [-6.38, 3.82, 27.33], [-6.17, 0.85, 27.19], [-5.37, 8.42, 26.32], [-10.38, 1.8, 43.89], [-9.54, 9.39, 43.27], [-0.23, 8.77, 43.24], [-9.15, 3.41, 42.84], [-8.28, 1.37, 42.04], [-9.82, 8.97, 40.9], [-12.02, 9.31, 40.11], [-8.76, 3.93, 39.91], [-8.56, 0.96, 39.72], [-10.76, 1.3, 38.94], [-0.09, 8.92, 37.7], [-8.38, 4.44, 36.91], [-8.18, 1.47, 36.75], [-11.01, 0.92, 36.59], [-10.16, 8.55, 35.8], [-8.64, 4.06, 34.56], [-7.78, 2.0, 33.77], [-10.63, 1.45, 33.61], [-10.42, 8.17, 33.44], [-6.51, 3.69, 32.66], [-8.02, 1.62, 31.41], [-10.22, 1.97, 30.63], [-10.03, 8.69, 30.43], [-6.77, 3.32, 30.27], [-8.97, 3.66, 29.49], [-10.44, 1.53, 28.32], [-9.62, 9.18, 27.48], [-9.42, 6.27, 27.24], [-9.22, 3.32, 27.13], [-8.35, 1.22, 26.44]], "relaxed_positions_A": [[-6.3, 3.18, 7.19], [-2.33, 2.81, 6.51], [-3.22, 4.63, 7.44], [-5.33, 5.22, 7.02], [-0.29, 9.26, 8.27], [-2.37, 9.22, 7.6], [-2.98, 1.48, 8.06], [-5.15, 1.41, 8.01], [-2.08, 5.85, 8.91], [-6.03, 5.77, 8.96], [-5.25, 7.72, 9.36], [-2.97, 7.93, 9.34], [-2.3, 2.17, 10.02], [-0.02, 2.22, 9.94], [-5.36, 4.35, 10.43], [-3.01, 4.37, 10.45], [-6.06, 8.44, 11.43], [-2.28, 8.41, 11.45], [-3.07, 0.83, 11.73], [-5.33, 0.94, 11.77], [-0.02, 5.02, 12.48], [-2.28, 5.07, 12.58], [-3.0, 7.06, 12.94], [-5.14, 7.02, 12.98], [-2.1, 1.6, 13.65], [-6.05, 1.55, 13.7], [-5.33, 3.54, 14.05], [-3.07, 3.6, 14.15], [-2.28, 7.67, 14.86], [-0.02, 7.78, 14.9], [-5.35, 0.23, 15.21], [-3.01, 0.19, 15.25], [-6.06, 4.21, 16.19], [-2.3, 4.18, 16.22], [-3.07, 6.31, 16.53], [-5.33, 6.42, 16.57], [-0.02, 0.81, 17.28], [-2.28, 0.86, 17.38], [-3.0, 2.85, 17.74], [-5.14, 2.81, 17.78], [-2.1, 7.07, 18.45], [-6.05, 7.03, 18.5], [-5.33, 9.02, 18.85], [-3.07, 9.07, 18.95], [-2.28, 3.44, 19.68], [-0.02, 3.57, 19.71], [-5.34, 5.69, 19.99], [-3.01, 5.63, 19.99], [-6.08, 0.03, 20.99], [-2.3, 0.02, 21.01], [-3.06, 2.17, 21.47], [-5.34, 2.26, 21.29], [-12.17, 6.26, 22.09], [-2.24, 6.32, 22.09], [-3.03, 8.28, 22.43], [-5.16, 8.23, 22.52], [-2.08, 2.84, 23.47], [-6.03, 2.93, 23.22], [-5.37, 4.85, 23.79], [-3.23, 4.73, 23.29], [-2.27, 8.84, 24.33], [-0.04, 9.02, 24.77], [-5.4, 1.37, 24.47], [-3.12, 1.25, 24.79], [-0.21, 3.18, 7.19], [-8.43, 2.81, 6.51], [-9.32, 4.63, 7.44], [-11.43, 5.22, 7.02], [-6.39, 9.26, 8.27], [-8.47, 9.22, 7.6], [-9.08, 1.48, 8.06], [-11.25, 1.41, 8.01], [-8.18, 5.85, 8.91], [-12.13, 5.77, 8.96], [-11.35, 7.72, 9.36], [-9.07, 7.93, 9.34], [-8.4, 2.17, 10.02], [-6.12, 2.22, 9.94], [-11.46, 4.35, 10.43], [-9.11, 4.37, 10.45], [-12.16, 8.44, 11.43], [-8.38, 8.41, 11.45], [-9.17, 0.83, 11.73], [-11.43, 0.94, 11.77], [-6.12, 5.02, 12.48], [-8.38, 5.07, 12.58], [-9.1, 7.06, 12.94], [-11.24, 7.02, 12.98], [-8.19, 1.6, 13.65], [-12.15, 1.55, 13.7], [-11.43, 3.54, 14.05], [-9.17, 3.6, 14.15], [-8.38, 7.67, 14.86], [-6.12, 7.78, 14.9], [-11.44, 0.23, 15.21], [-9.11, 0.19, 15.25], [-12.16, 4.21, 16.19], [-8.4, 4.18, 16.22], [-9.17, 6.31, 16.53], [-11.43, 6.42, 16.57], [-6.12, 0.81, 17.28], [-8.38, 0.86, 17.38], [-9.1, 2.85, 17.74], [-11.24, 2.81, 17.78], [-8.19, 7.07, 18.45], [-12.15, 7.03, 18.5], [-11.43, 9.02, 18.85], [-9.17, 9.07, 18.95], [-8.39, 3.43, 19.67], [-6.15, 3.6, 19.66], [-11.45, 5.7, 20.01], [-9.13, 5.62, 19.96], [-12.15, 9.64, 21.04], [-8.43, 9.65, 21.08], [-9.21, 2.12, 21.41], [-11.47, 2.21, 21.4], [-6.08, 6.19, 22.09], [-8.35, 6.27, 22.06], [-9.12, 8.21, 22.52], [-11.26, 8.26, 22.72], [-8.2, 2.91, 23.33], [-12.1, 2.85, 23.36], [-11.54, 4.85, 23.78], [-9.43, 4.74, 23.24], [-8.34, 8.6, 24.46], [-6.07, 8.74, 24.51], [-11.29, 1.44, 24.75], [-8.91, 1.14, 24.59], [-1.2, 4.24, 43.85], [-0.35, 2.15, 43.24], [-3.24, 1.53, 43.21], [0.03, 5.85, 42.8], [-11.29, 3.81, 42.0], [-0.63, 1.72, 40.86], [-2.83, 2.07, 40.07], [-11.77, 6.37, 39.88], [-11.57, 3.4, 39.69], [-1.57, 3.74, 38.91], [-3.1, 1.67, 37.67], [-11.39, 6.88, 36.88], [-11.19, 3.91, 36.72], [-1.83, 3.36, 36.55], [-0.97, 1.3, 35.76], [-11.65, 6.5, 34.53], [-10.8, 4.44, 33.73], [-1.44, 3.9, 33.57], [-1.23, 0.92, 33.41], [-9.52, 6.13, 32.62], [-11.07, 4.06, 31.39], [-1.06, 4.41, 30.59], [-0.84, 1.43, 30.42], [-9.82, 5.74, 30.24], [-12.02, 6.1, 29.44], [-1.41, 3.99, 28.3], [-0.37, 1.98, 27.53], [-0.21, 8.66, 27.11], [-0.11, 5.68, 27.07], [-11.35, 3.69, 26.77], [-4.25, 6.66, 43.85], [-3.4, 4.57, 43.24], [-6.29, 3.95, 43.21], [-3.02, 8.27, 42.8], [-2.14, 6.23, 42.0], [-3.68, 4.15, 40.86], [-5.88, 4.49, 40.07], [-2.62, 8.79, 39.88], [-2.42, 5.82, 39.69], [-4.62, 6.16, 38.91], [-6.15, 4.09, 37.67], [-2.24, 9.3, 36.88], [-2.04, 6.33, 36.72], [-4.88, 5.78, 36.55], [-4.02, 3.72, 35.76], [-2.5, 8.92, 34.53], [-1.65, 6.86, 33.73], [-4.49, 6.32, 33.57], [-4.28, 3.34, 33.41], [-0.37, 8.55, 32.62], [-1.91, 6.49, 31.38], [-4.1, 6.82, 30.59], [-3.89, 3.85, 30.42], [-0.65, 8.15, 30.25], [-2.83, 8.51, 29.42], [-4.43, 6.41, 28.27], [-3.53, 4.38, 27.46], [-3.21, 1.4, 27.15], [-3.15, 8.0, 27.06], [-2.31, 5.97, 26.41], [-7.29, 9.08, 43.85], [-6.45, 6.99, 43.24], [-9.34, 6.37, 43.21], [-6.07, 1.01, 42.8], [-5.19, 8.65, 42.0], [-6.73, 6.57, 40.86], [-8.93, 6.91, 40.07], [-5.67, 1.53, 39.88], [-5.47, 8.24, 39.69], [-7.67, 8.58, 38.91], [-9.2, 6.51, 37.67], [-5.29, 2.04, 36.88], [-5.09, 8.75, 36.72], [-7.92, 8.2, 36.55], [-7.07, 6.15, 35.76], [-5.55, 1.66, 34.53], [-4.7, 9.28, 33.73], [-7.54, 8.74, 33.57], [-7.33, 5.77, 33.41], [-3.42, 1.29, 32.62], [-4.94, 8.89, 31.39], [-7.14, 9.24, 30.62], [-6.95, 6.29, 30.42], [-3.67, 0.87, 30.28], [-5.84, 1.23, 29.5], [-7.43, 8.83, 28.29], [-6.6, 6.77, 27.47], [-6.35, 3.83, 27.33], [-6.17, 0.85, 27.19], [-5.35, 8.41, 26.35], [-10.34, 1.82, 43.85], [-9.5, 9.41, 43.24], [-0.19, 8.8, 43.21], [-9.11, 3.43, 42.8], [-8.24, 1.39, 42.0], [-9.78, 8.99, 40.86], [-11.98, 9.33, 40.07], [-8.72, 3.95, 39.88], [-8.52, 0.98, 39.69], [-10.72, 1.32, 38.91], [-0.05, 8.94, 37.67], [-8.34, 4.46, 36.88], [-8.14, 1.49, 36.72], [-10.97, 0.94, 36.55], [-10.12, 8.57, 35.76], [-8.6, 4.08, 34.53], [-7.75, 2.02, 33.73], [-10.59, 1.47, 33.57], [-10.38, 8.19, 33.41], [-6.47, 3.71, 32.62], [-7.99, 1.62, 31.39], [-10.19, 1.98, 30.64], [-10.0, 8.69, 30.42], [-6.73, 3.32, 30.27], [-8.93, 3.66, 29.52], [-10.42, 1.52, 28.34], [-9.61, 9.17, 27.49], [-9.4, 6.26, 27.27], [-9.2, 3.31, 27.21], [-8.35, 1.23, 26.45]], "largest_force_eV_per_A": 0.067}, "run_times": ["structure search with the learned potential PET-MAD and D3 (248 atoms): 520 s on 16 vCPUs (AMD EPYC).", "r²SCAN+rVV10 potentials and edges of a bulk crystal in our DFT code, 2 runs (5 to 16 atoms): 5 to 27 s each on 16 vCPUs (AMD EPYC).", "HSE06 band edges of a bulk crystal in our DFT code (16 atoms): 15 s on 16 vCPUs (AMD EPYC).", "HSE06 band edges of a bulk crystal in our DFT code (5 atoms): 16 s on 16 vCPUs (AMD EPYC).", "r²SCAN+rVV10 relaxation of a slab in our DFT code, 3 runs (120 to 248 atoms): 195 to 2,402 s each on 16 vCPUs (Intel Xeon).", "r²SCAN+rVV10 single point of a slab in our DFT code, 3 runs (120 to 248 atoms): 87 to 458 s each on 16 vCPUs (Intel Xeon)."]}